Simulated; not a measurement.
{"series": "Competing phases: perovskite BaTiO₃ with 2 K for Ba and 2 M for Ti in 8 formula units, with its cations in a quasi-random order, stress-free", "what_changes": "M", "about": "These values are gathered from the members' own records, and the series may have further members that aren't given here. A pair of members is compared in the methods that have both. The methods disagree on it if two put it in opposite orders, each by more than any stated margin, and it's otherwise too close to tell if one is within that margin. Signs are counted likewise. A percentage is null where the mean size is within the margin. Agreement between methods doesn't show that they're right.", "quantities": [{"quantity": "its energy over the compounds into which it could split, in meV per formula unit", "methods_and_checks": ["DFT in VASP at 0 K, in small ordered cells, from structures that the learned potential PET-MAD proposed. Each functional has its own relaxations, but for HSE06, which is on the r²SCAN+rVV10 structures. For such cells it has no check against measurements. A doped cell is one arrangement in one shape of cell, either of which can decide the sign of a change."], "members": [{"member": "Nb", "note": "As the cell repeats, its added K and Nb atoms form endless rows of sites under 4 Å apart.", "r²SCAN+rVV10": 40.9, "PBEsol": 32.7, "LDA": 39.0, "HSE06": 35.6}, {"member": "Ta", "note": "As the cell repeats, its added K and Ta atoms form endless rows of sites under 4 Å apart.", "r²SCAN+rVV10": 46.4, "PBEsol": 38.9, "LDA": 49.9, "HSE06": 36.1}], "agreement": {"margin": 1.5, "all methods": {"on_each_member's_sign": {"agree": 2, "disagree": 0}, "on_each_pair's_order": {"agree": 0, "disagree": 0, "too_close_to_tell": 1}}, "PBEsol against r²SCAN+rVV10": {"on_each_member's_sign": {"agree": 2, "disagree": 0}, "on_each_pair's_order": {"agree": 1, "disagree": 0}, "mean_difference": -7.85, "mean_absolute_difference_as_percent_of_the_mean_size": 18.0, "mean_absolute_difference_in_changes_between_members_as_percent_of_their_mean_size": 12.7}, "LDA against r²SCAN+rVV10": {"on_each_member's_sign": {"agree": 2, "disagree": 0}, "on_each_pair's_order": {"agree": 1, "disagree": 0}, "mean_difference": 0.8, "mean_absolute_difference_as_percent_of_the_mean_size": 6.2, "mean_absolute_difference_in_changes_between_members_as_percent_of_their_mean_size": 98.2}, "HSE06 against r²SCAN+rVV10": {"on_each_member's_sign": {"agree": 2, "disagree": 0}, "on_each_pair's_order": {"agree": 0, "disagree": 0, "too_close_to_tell": 1}, "mean_difference": -7.8, "mean_absolute_difference_as_percent_of_the_mean_size": 17.9, "mean_absolute_difference_in_changes_between_members_as_percent_of_their_mean_size": 90.9}}}]}